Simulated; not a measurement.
{"property": "binding of a point defect to a dislocation", "host": "Mo", "host_structure": "bcc", "dislocation": "1/2⟨111⟩ screw dislocation", "burgers_vector": "1/2⟨111⟩, 2.71 Å long", "line": "⟨111⟩", "defect": "Mn in place of Mo", "series": ["Substitutes for Mo, and its vacancy, at the 1/2⟨111⟩ screw dislocation in Mo, by defect", "Mn in place of Mo at the dislocations of Mo, by dislocation", "Substitutional Mn at the 1/2⟨111⟩ screw dislocation in bcc elements, by host"], "definition": "The defect's energy in the perfect crystal less that at its best place found at the core, each over the same cell without it, so that a positive value means attraction. The defect is defined by the atoms added and removed, and may take any shape.", "cell": "A periodic cell of 693 atoms, 8.1 Å long along the line, has two straight dislocations of opposite sign. Each lies 24 Å from the nearest other, and the cell was strained to cancel its mean normal stresses across the line, which leaves shear stresses of up to 0.2 GPa. One dislocation takes the defect.", "method": "Plane-wave PAW DFT in our DFT code, at 0 K, with no vibrations or spin–orbit coupling. Every run has a cutoff of 330 eV (the middle of its fade, and below the program's default for many elements) and Gaussian smearing of 0.25 eV. PBEsol relaxed the structures, at its own lattice. The values in r²SCAN and RPBE are single points on those, scaled to each one's own volume. Each supercell's energy follows our DFT code's search for lower electronic states, magnetic ones included. The reference is a perfect supercell of 216 atoms with the same length along the line. Forces are under 0.02 eV/Å, with the atoms over 11 Å across the line from the defect held, on a 1×1×2 k-mesh that is shifted by a quarter step. Half-shifted meshes of 1×1×6 and 3×3×8 in the two cells, run from the same moments with no new search, change PBEsol's binding by +0.02 eV, which is added to each method's value. They also decide between places within 0.08 eV.", "search": "At the core the learned potential PET-OMat made 23 relaxations, from unlike sites and from random leaps. DFT relaxed 4 structures: the lowest of those and some sites picked for their strain or bonding. The perfect crystal was searched likewise, with 1 in DFT.", "known_errors": "This kind of calculation narrowly missed its check against measurements. r²SCAN gave 9 of 13 bindings within a factor of 1.5 (median error 18%), while H in Al, N in Fe, O in Ta and Ag in Al were 36 to 70% too weak. Differences between like cases had 13 of 16 signs right, but a median error of 53%, where 50% was allowed. That covers only the hosts Al, Fe, Ni, Cu, Ag, Ta and W. In a test with embedded-atom potentials, this cell bound a vacancy 0% more strongly in W and 6% more strongly in Fe than a cell over twice as wide. In 5 DFT repeats, a line at least half as long again changed the binding by 0.015 eV (3%) on average. In 11 random cases, a search twice as wide and from another seed changed none by over 0.03 eV (3%). On nine bindings in Al, Cu, Mo and W, eight of them in smaller cells, r²SCAN in VASP differed by 0.012 eV (2%) on average, and by at most 0.035 eV (9%). On 27 in Al, Nb and Ta it differed by 0.029 eV (4%) on average, and most for Fe, whose moments differed too: by 0.12 eV (14%) in Ta, and by 0.23 eV in Nb, where our DFT code found no binding. In 58 tests of r²SCAN, PBEsol and RPBE on small cells, these settings gave forces within 0.5% of those at 600 eV with the default cores.", "binding_energy_eV": {"PBEsol": 0.4, "r²SCAN": 0.37, "RPBE": 0.37}, "agreement": "All find attraction. They span 0.03 eV, or 8% of their mean size.", "by_place": {"about": "PBEsol's binding at each unlike place that it relaxed, on the relaxations' mesh, plus the finer meshes' change of the best place's binding. So the other rows can be 0.1 eV off.", "columns": ["x from the core's middle (Å)", "y", "the clean site's volume (% over the crystal's)", "nearest atoms", "binding (eV)"], "rows": [[0.0, 1.6, 3.3, "12 Mo at 2.59–3.19 Å", 0.4], [0.0, -3.1, 1.6, "12 Mo at 2.55–3.08 Å", 0.27], [0.0, 10.4, -0.2, "14 Mo at 2.65–3.18 Å", 0.07], [-12.9, -11.8, 0.1, "14 Mo at 2.69–3.10 Å", 0.01, "between the dislocations"]]}, "structures_in_PBEsol": {"about": "Of the main states. Atoms are given in Å from the guest, with z along the line, and at the core y normal to {110}. The crystal's nearest neighbours are 2.71 Å apart. A Löwdin charge depends on its basis, and suits only a comparison of the two places.", "clean_core": {"atoms_unlike_the_crystal's_by_common_neighbour_analysis_in_2.71_ang_of_line": {"other": 3}}, "at_the_core": {"ang_from_the_core's_middle": 1.6, "clean_site's_Voronoi_volume_percent_over_the_crystal's": 3.3, "nearest_atoms": "12 Mo at 2.59–3.19 Å", "ang_off_its_site": 0.03, "host_atoms_that_moved_over_0.3_bonds": 0, "Lowdin_charge_e": 0.4, "moment_added_to_the_cell_muB": 2.0, "guest's_Hirshfeld_moment_muB": 2.02, "atoms": ["Mn 0.00 0.00 0.00", "Mo -2.56 -0.05 -0.41", "Mo 2.56 -0.05 0.40", "Mo 0.00 -0.04 2.68", "Mo 0.00 -0.04 -2.68", "Mo -1.27 2.17 1.06", "Mo 1.28 2.17 -1.06", "Mo -1.29 -2.24 -0.91", "Mo 1.29 -2.24 0.90", "Mo -1.26 2.17 -1.63", "Mo 1.27 2.17 1.63", "Mo -1.31 -2.28 1.79", "Mo 1.32 -2.28 -1.80", "Mo -2.61 -0.05 2.30", "Mo 2.62 -0.05 -2.31", "Mo 2.59 -0.06 3.12", "Mo -2.59 -0.05 -3.12"]}, "in_the_perfect_crystal": {"nearest_atoms": "14 Mo at 2.70–3.10 Å", "ang_off_its_site": 0.0, "host_atoms_that_moved_over_0.3_bonds": 0, "Lowdin_charge_e": 0.42, "moment_added_to_the_cell_muB": 2.2, "guest's_Hirshfeld_moment_muB": 2.09, "atoms": ["Mn 0.00 0.00 0.00", "Mo -1.27 -2.20 0.90", "Mo -2.54 0.00 -0.90", "Mo 2.54 0.00 0.90", "Mo 1.27 2.20 -0.90", "Mo 1.27 -2.20 -0.90", "Mo 0.00 0.00 -2.70", "Mo 0.00 0.00 2.70", "Mo -1.27 2.21 0.90", "Mo 1.26 -2.19 1.79", "Mo -1.26 -2.19 -1.79", "Mo -1.26 2.19 -1.79", "Mo 2.53 0.00 -1.79", "Mo 1.26 2.19 1.79", "Mo -2.53 0.00 1.79"]}}, "run_times": ["PBEsol relaxation of the host alone in the dipole's cell, with a search for lower electronic states, in our DFT code (693 atoms): 229 s on one H100.", "a search of a defect's sites and shapes, with the learned potential PET-OMat, 2 runs (216 to 693 atoms): 39 to 47 s each on 16 vCPUs (AMD EPYC, Intel Xeon).", "PBEsol relaxation of the defect in the dipole's cell, with a search for lower electronic states, in our DFT code, 4 runs (693 atoms): 212 to 226 s each on one H200.", "PBEsol single point of the host alone in the dipole's cell, on a finer mesh, in our DFT code (693 atoms): 26 s on one H200.", "PBEsol single point of the defect in the dipole's cell, on a finer mesh, in our DFT code (693 atoms): 66 s on one H200.", "r²SCAN single point of the defect in the dipole's cell, with a search for lower electronic states, in our DFT code (693 atoms): 190 s on one H200.", "r²SCAN single point of the host alone in the dipole's cell, with a search for lower electronic states, in our DFT code (693 atoms): 332 s on one H200.", "RPBE single point of the defect in the dipole's cell, with a search for lower electronic states, in our DFT code (693 atoms): 135 s on one H200.", "RPBE single point of the host alone in the dipole's cell, with a search for lower electronic states, in our DFT code (693 atoms): 180 s on one H200.", "PBEsol relaxation of the host alone in the perfect supercell, with a search for lower electronic states, in our DFT code (216 atoms): 694 s on 16 vCPUs (AMD EPYC).", "PBEsol relaxation of the defect in the perfect supercell, with a search for lower electronic states, in our DFT code (216 atoms): 803 s on 16 vCPUs (AMD EPYC).", "PBEsol single point of the host alone in the perfect supercell, on a finer mesh, in our DFT code (216 atoms): 24 s on one H100.", "PBEsol single point of the defect in the perfect supercell, on a finer mesh, in our DFT code (216 atoms): 60 s on one H200.", "r²SCAN single point of the defect in the perfect supercell, with a search for lower electronic states, in our DFT code (216 atoms): 675 s on 16 vCPUs (AMD EPYC).", "r²SCAN single point of the host alone in the perfect supercell, with a search for lower electronic states, in our DFT code (216 atoms): 1,395 s on 16 vCPUs (AMD EPYC).", "RPBE single point of the defect in the perfect supercell, with a search for lower electronic states, in our DFT code (216 atoms): 568 s on 16 vCPUs (AMD EPYC).", "RPBE single point of the host alone in the perfect supercell, with a search for lower electronic states, in our DFT code (216 atoms): 748 s on 16 vCPUs (AMD EPYC)."]}